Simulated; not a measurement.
{"interface": "coincidence interface of Mo(001) with TiN(001)", "series": ["Clean interfaces of Mo(001) with liners and caps", "Clean interfaces of conductors with TiN(001)"], "method": "Plane-wave PAW r²SCAN in our DFT code, at 0 K, with a smooth cutoff centred on 510 eV. The cell is a superlattice of 146 atoms and 79 Å², with no vacuum. The wire, Mo, has its own lattice, and its partner is strained to fit. The atoms and the period were relaxed with 3×3 k-points in the plane and 0.25 eV of Gaussian smearing. The works are from single points with 5×5 k-points and 0.2 eV, extrapolated to no smearing, each with a search for lower electronic states, magnetic ones included. The superlattice's k-points are staggered along z on purpose, for which our DFT code can warn of an asymmetric mesh. A parted cell has 13 Å of vacuum and a dipole correction, and was shaken and relaxed, with the atoms at the superlattice's second interface held. No reconstruction of a bare face was searched for. r²SCAN+rVV10, PBEsol and RPBE are single points on those structures, scaled to their own volumes of Mo.", "search": "The learned potentials PET-MAD-XS and PET-MAD proposed forms of a slab, in two independent searches. They made 52 relaxations and 96 short anneals, over translations of one crystal and over the number of Mo atoms at the interface. DFT's low forms then had 52 anneals of 20 ps on another learned potential. The orientation and the partner's termination were chosen, and not searched. The interface was kept sharp, so mixing and reaction weren't tried. r²SCAN relaxed 29 of the forms. The lowest (on the finer mesh, where several were close), or a more symmetric one within 0.03 eV of it, was closed into the superlattice, whose second interface is as cut. That was relaxed again when shaken, and with the potential's likeliest vacancies and extra Mo atoms. Nothing there was over 0.05 eV lower.", "known_errors": "On the same structures of nine interfaces with small repeats and no magnetic metal, two of them with compound wires, VASP's r²SCAN (with rVV10 for one), on other k-points, gave works of separation within 0.05 J/m², and within 1.4%, of our DFT code's. In 12 interfaces with elemental wires that were drawn at random, and in five on SiO2, further anneals of twice the length, from another seed, found no form over 0.05 eV lower. No conductor's thickness was tested. A real liner is often amorphous, off its formula, oxidised or mixed with the wire, and a small cell has no widely spaced misfit dislocations.", "lab_check": "This sort missed its lab check, of works of adhesion. Differences between pairs were off by 1.35 J/m², or 143% of their measured size. Ours was the weakest of the one to three interfaces that we calculated for a pair. Those are at 0 K, and their bare faces can be far more reactive than real ones, while most measurements were made hot.", "doubts": ["Some of these results are doubtful; see the notes after them."], "works": {"about": "The work of adhesion parts the two materials, and leaves a perfect face of Mo, for which any atoms come from or go to its bulk. Where the interface had moved the partner's atoms far, its face was also relaxed as cut, and the lower one counts. The work of separation leaves each face with the atoms that it had at the interface, in the nearest minimum, which needn't be their lowest. The last work parts the wire itself, and leaves its 10 nearest atoms in the cell on the partner, in the nearest minimum.", "work_of_adhesion_J_m2": {"r²SCAN": 2.26, "r²SCAN+rVV10": 2.85, "PBEsol": 2.49, "RPBE": 1.66}, "work_of_separation_J_m2": {"r²SCAN": 2.38, "r²SCAN+rVV10": 2.99, "PBEsol": 2.6, "RPBE": 1.75}, "work_of_parting_within_the_wire_J_m2": {"r²SCAN": 4.89, "r²SCAN+rVV10": 5.53, "PBEsol": 5.16, "RPBE": 4.25}, "weaker_cut_by_the_works_of_separation_and_of_parting": {"between the materials": ["r²SCAN", "r²SCAN+rVV10", "PBEsol", "RPBE"]}}, "r²SCAN": {"surface_cells_of_wire_and_partner": [8, 9], "angle_between_their_shortest_lattice_vectors_deg": 45.0, "wire_strain_percent": 0, "partner_principal_strains_percent": [-0.7, -0.7], "wire_thickness_A": 15.0, "partner_thickness_A": 8.7, "wire_atoms_in_a_full_layer": 8, "wire_atoms_added_at_the_interface": 2, "wires_outer_layers": [{"atoms": 10, "spacing_from_the_partners_first_layer_A": 2.23}], "pairs_across_the_interface": {"Mo-N": {"shortest_A": 2.03, "within_2.7_A": {"pairs_per_nm2": 11.3, "mean_A": 2.19}}, "Mo-Ti": {"shortest_A": 2.56, "within_3.77_A": {"pairs_per_nm2": 46.6, "mean_A": 3.04}}}, "layers": {"the wire's first layer": {"Mo": {"atoms": 10, "bader_charge_e": 0.05, "range_of_heights_A": 1.01}}, "the partner's first layer": {"N": {"atoms": 9, "bader_charge_e": -1.78, "range_of_heights_A": 0.21}, "Ti": {"atoms": 9, "bader_charge_e": 1.7, "range_of_heights_A": 0.45}}, "the wire's middle": {"Mo": {"atoms": 16, "bader_charge_e": 0.01}}, "the partner's middle": {"N": {"atoms": 18, "bader_charge_e": -1.82}, "Ti": {"atoms": 18, "bader_charge_e": 1.82}}}, "work_functions_of_the_bare_faces_eV": {"wire": 4.03, "partner, as strained": 2.72}, "with_more_or_fewer_of_the_wires_atoms": {"about": "These are on the relaxations' mesh, with atoms taken from or given to bulk Mo. The search's slabs have only about 8 Å of the wire, with a free face, and could slide and rebuild. The defects began in the wire's first two layers, and were relaxed with the period and the second interface held, so the two can differ.", "lowest_formation_energy_found_in_the_superlattice_eV": {"vacancy": 0.46}, "lowest_slab_found_by_atoms_added_eV": {"-3": 1.69, "-2": 0.92, "-1": 0.46, "0": 0.67, "+1": 0.73, "+2": 0.0, "+3": 0.77}}}, "structure": {"about": "The superlattice's repeat, relaxed in r²SCAN, in Å. The interface is at z = 11.82, with the wire below it, and x is the wire's [010].", "cell": [[6.301, -6.301, 0.0], [6.301, 6.301, 0.0], [-0.391, -0.391, 23.641]], "atoms": ["Mo 3.219 2.158 0.974", "Mo 6.355 -0.978 0.974", "Mo 6.349 2.152 0.974", "Mo 9.496 -1.003 0.977", "Mo 3.214 -0.984 0.977", "Mo 6.369 -4.130 0.992", "Mo 6.366 5.295 0.994", "Mo 9.492 2.168 0.994", "Mo 4.783 0.586 2.508", "Mo 7.934 -2.565 2.517", "Mo 4.780 3.729 2.526", "Mo 7.926 0.582 2.526", "Mo 1.641 0.582 2.526", "Mo 4.780 -2.557 2.526", "Mo 7.932 3.734 2.535", "Mo 11.083 0.584 2.574", "Mo 6.360 -4.139 4.117", "Mo 6.357 -0.982 4.130", "Mo 3.216 2.159 4.130", "Mo 3.208 -0.990 4.134", "Mo 9.507 -0.992 4.135", "Mo 9.499 2.161 4.137", "Mo 6.358 5.302 4.137", "Mo 6.357 2.159 4.138", "Mo 7.942 -2.557 5.665", "Mo 4.774 -2.558 5.668", "Mo 1.640 0.576 5.668", "Mo 11.073 0.574 5.684", "Mo 4.780 0.582 5.693", "Mo 7.936 0.583 5.695", "Mo 4.780 3.739 5.695", "Mo 7.935 3.737 5.699", "Mo 6.359 -4.140 7.187", "Mo 6.357 2.159 7.253", "Mo 6.360 -0.950 7.285", "Mo 3.248 2.162 7.285", "Mo 9.508 -0.991 7.285", "Mo 9.471 2.161 7.285", "Mo 6.359 5.273 7.285", "Mo 3.210 -0.988 7.289", "Mo 4.907 -2.683 8.737", "Mo 1.515 0.709 8.737", "Mo 7.813 -2.686 8.739", "Mo 11.206 0.707 8.742", "Mo 8.025 3.827 8.871", "Mo 8.022 0.496 8.872", "Mo 4.693 3.824 8.872", "Mo 4.696 0.498 8.876", "Mo 6.365 2.167 9.994", "Mo 6.357 -4.142 10.539", "Mo 9.150 2.161 10.626", "Mo 6.359 4.952 10.626", "Mo 6.363 -0.625 10.632", "Mo 3.572 2.165 10.632", "Mo 2.286 -0.072 10.998", "Mo 4.126 -1.911 10.998", "Mo 8.590 -1.909 11.001", "Mo 10.428 -0.071 11.005", "Ti 6.361 2.164 12.559", "N 6.359 0.049 12.827", "N 4.246 2.162 12.827", "N 8.472 2.159 12.842", "N 6.357 4.275 12.842", "N 6.355 -4.144 12.891", "Ti 4.313 -4.141 12.982", "Ti 6.358 -6.186 12.982", "Ti 6.361 -2.099 12.985", "Ti 8.400 -4.138 12.985", "Ti 4.319 0.121 12.996", "Ti 2.097 -2.101 13.007", "Ti 8.402 0.121 13.008", "Ti 4.319 4.204 13.008", "N 4.256 -2.037 13.021", "N 2.161 0.058 13.021", "N 8.462 -2.037 13.029", "N 10.558 0.059 13.033", "N 6.360 2.163 15.035", "N 4.256 0.059 15.041", "Ti 6.362 0.089 15.048", "Ti 4.287 2.164 15.048", "Ti 4.261 -2.047 15.049", "Ti 2.151 0.064 15.049", "Ti 8.454 -2.045 15.068", "Ti 10.565 0.066 15.068", "N 2.161 -2.036 15.070", "N 8.463 0.061 15.071", "N 10.560 -2.036 15.071", "Ti 8.432 2.162 15.074", "Ti 6.360 4.235 15.074", "N 6.357 -2.026 15.078", "N 2.171 2.159 15.078", "N 4.247 -4.140 15.090", "N 0.057 0.049 15.090", "Ti 6.359 -4.140 15.127", "Ti 2.176 -2.022 17.180", "N 4.261 2.169 17.180", "N 6.367 0.064 17.180", "Ti 4.251 0.054 17.184", "N 6.360 4.261 17.184", "N 8.459 2.162 17.184", "N 8.459 -2.040 17.186", "N 6.358 -4.141 17.192", "Ti 8.486 0.062 17.196", "Ti 10.561 -2.013 17.196", "Ti 6.339 -2.018 17.197", "Ti 2.179 2.141 17.197", "Ti 6.346 2.149 17.202", "N 2.146 0.059 17.207", "N 4.257 -2.052 17.207", "N 10.564 0.065 17.227", "Ti 4.254 -4.158 17.244", "Ti 6.341 -6.245 17.244", "N 4.269 0.072 19.151", "Ti 6.429 -4.070 19.224", "Ti 6.407 4.205 19.252", "Ti 8.402 2.209 19.252", "Ti 8.419 -2.080 19.257", "Ti 4.271 2.181 19.267", "Ti 6.378 0.074 19.267", "N 2.187 -2.010 19.339", "Ti 2.110 0.069 19.351", "Ti 4.266 -2.088 19.351", "N 2.194 2.149 19.352", "N 6.346 -2.003 19.352", "Ti 10.570 0.071 19.354", "N 6.344 2.147 19.354", "N 10.536 -2.020 19.358", "N 8.479 0.037 19.358", "N 6.330 -6.252 19.465", "N 4.247 -4.169 19.465", "Mo 2.713 -1.485 21.495", "Mo 2.709 1.814 21.500", "Mo 6.012 -1.489 21.500", "Mo 6.024 1.827 21.508", "Mo 9.278 -1.221 21.509", "Mo 5.863 5.148 21.555", "Mo 9.345 1.665 21.555", "Mo 5.783 -4.716 21.584", "Mo 4.389 0.192 22.947", "Mo 4.395 3.326 22.988", "Mo 7.523 0.197 22.988", "Mo 7.541 -2.958 22.991", "Mo 7.534 3.336 23.001", "Mo 1.263 0.195 23.027", "Mo 4.392 -2.935 23.027", "Mo 10.685 0.186 23.176"]}, "notes_on_the_results": {"doubts": ["The searches didn't all end on one form, so a lower one may have been missed."]}, "run_times": ["search for the interface's forms with the learned potentials PET-MAD-XS and PET-MAD, 2 runs (112 atoms): 591 to 699 s each on 16 vCPUs (AMD EPYC).", "r²SCAN relaxation of a bulk crystal, in our DFT code, 2 runs (2 to 8 atoms): 7 to 11 s each on 8 vCPUs (AMD EPYC).", "r²SCAN relaxation, in our DFT code, 8 runs (109 to 115 atoms): 55 to 265 s each on 16 vCPUs (AMD EPYC).", "r²SCAN relaxation, in our DFT code, 27 runs (111 to 147 atoms): 13 to 37 s each on one H200.", "anneals by molecular dynamics, and relaxations with a learned potential, and not DFT, 13 runs (109 to 115 atoms): 323 to 499 s each on one shared H100.", "r²SCAN relaxation, in our DFT code, 5 runs (111 to 146 atoms): 13 to 21 s each on one H100.", "search for the second interface's translation with the learned potential PET-MAD (146 atoms): 85 s on 8 vCPUs (AMD EPYC).", "search for vacancies and extra atoms with the learned potential PET-MAD (146 atoms): 107 s on 16 vCPUs (AMD EPYC).", "r²SCAN single point, in our DFT code (146 atoms): 55 s on one H100.", "r²SCAN+rVV10 relaxation of a bulk crystal, in our DFT code (2 atoms): 8 s on 8 vCPUs (AMD EPYC).", "r²SCAN+rVV10 single point, in our DFT code, 2 runs (146 atoms): 52 to 92 s each on one H100.", "PBEsol relaxation of a bulk crystal, in our DFT code (2 atoms): 7 s on 8 vCPUs (AMD EPYC).", "PBEsol single point, in our DFT code (146 atoms): 30 s on one H100.", "RPBE relaxation of a bulk crystal, in our DFT code (2 atoms): 9 s on 8 vCPUs (AMD EPYC).", "RPBE single point, in our DFT code, 2 runs (144 to 146 atoms): 37 to 39 s each on one H200.", "r²SCAN single point, in our DFT code, 3 runs (144 to 146 atoms): 82 to 89 s each on one H200.", "r²SCAN+rVV10 single point, in our DFT code, 2 runs (144 to 146 atoms): 65 to 90 s each on one H200.", "PBEsol single point, in our DFT code, 3 runs (144 to 146 atoms): 43 to 45 s each on one H200.", "RPBE single point, in our DFT code, 2 runs (146 atoms): 48 to 52 s each on one H100."]}